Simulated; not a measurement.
{"reaction": "SiH2Cl2 + H2 → SiH3Cl + HCl", "what": "Hydrogenolysis in the gas: one H of H2 takes the place of Cl on Si, and that leaves with the other.", "about": "One reaction of two uncharged molecules in the gas. The first is a precursor for atomic layer or chemical vapour deposition, a fragment of one or the product of its earlier exchanges, and the other a co-reactant, etchant, by-product or radical that it may meet. Such reactions run where doses overlap, and are only analogues of those on a surface. The reaction was listed by rule, so the same pair may react faster in another way, and its molecules may never have been made. Each is taken as a monomer, though some, such as BH3 and many of Al's, dimerise. Formulas show which atoms are joined, and no multiple bonds.", "method": {"program": "PySCF 2.15.1, in Gaussian basis sets with density fitting. Elements beyond Kr have scalar-relativistic core potentials, and lighter ones no relativity.", "search": "The learned potential OrbMol-v2 searched each molecule's shapes, conformers and spins. It sought the path from random guesses with the bonds half made, and by drawing the free molecules together, and followed each saddle down on both sides. Isomers of one complex are taken to interconvert freely.", "structures": "The lowest few forms of each molecule and the lowest path's saddles were relaxed in ωB97X-D3(BJ), in def2-TZVP with def2-SVP on C and H. So were that path's intermediates, and the reactants' complex and the deepest one where the potential binds them by over 34 kJ/mol, in one whole spin. That functional also gave the harmonic vibrations (by finite differences), the dipoles, the Mayer bond orders and the Hirshfeld charges, whose free atoms are spherical, spin-restricted Hartree–Fock ones.", "energies": "Single points on those structures in def2-TZVPD, with no counterpoise correction. ωB97M-V is the main method, and each molecule has the spin that is lowest in it. Open shells are unrestricted, and so is a singlet saddle, pair's complex or molecule with a partly filled d shell, where ωB97X-D3(BJ) finds that lower. Those states were tested for stability only in that functional, from which the others start. The d⁰ molecules of Cr, Ru and Os were tested too, unless a doubt says otherwise, but are taken as open shells only where all four functionals prefer that by 8 kJ/mol or more, since exact exchange favours it. Other singlet molecules are restricted and untested. r²SCAN has no exact exchange, and usually puts barriers too low. Spin–orbit coupling is left out, but for the levels of free O, OH and halogen atoms, which are from separate first-order PBE0 runs in our DFT code.", "CCSD(T)": "On restricted Hartree–Fock orbitals with a frozen core, in def2-TZVPP, plus MP2's change on going to def2-QZVPP. It isn't extrapolated to a complete basis. Transition metals' outer s and p shells, and the d shells of Ga to Br and In to I, are correlated in these valence bases with no counterpoise correction, which overbinds their saddles and complexes (by up to 26 kJ/mol, or 39%, in a few tests in MP2).", "thermal_terms": "Ideal gases at 1 bar, of rigid rotors with unscaled harmonic vibrations, each in one conformer. The entropy of modes under about 100 cm⁻¹ is damped by Grimme's formula. All the methods share these terms.", "rates": "Transition-state theory from the free reactants over each saddle, with Eckart's tunnelling. That is in series with their meeting, as hard spheres 5 Å across, and with the products' parting, by detailed balance with such a meeting (or for a single product, with its falling apart at kT/h). They're forward rates, in the limit of high pressure, with any complex in a steady state. An error of 10 kJ/mol changes one eightfold at 300 °C. The shared entropies' error can be tenfold too, and isn't in the spread."}, "known_errors": ["Against measurements on small molecules, ωB97M-V missed three of our five marks. Its reaction enthalpies are off by 7 kJ/mol on average (8%) in 27 cases with no transition metal, which passed, and by 20 (24%) in 14 with one, which missed. Its 16 rates of abstraction are off threefold on average, which passed. Its 12 other rates are off twentyfold, and their changes between like cases by 106%, which missed. The worst are its only two of transition metals: Ti(NMe2)4 with NH3 is ten million times too slow, for no known reason, and Fe(CO)4 with H2, which changes spin, 20,000 times too fast. Its 20 activation energies are off by 7 kJ/mol (42%), which missed. In that order CCSD(T), which lacks that Ti case, is off by 6%, 16%, elevenfold, eightfold and 21%. Four more cases have no calculated rate. Nearly all the rates are of silanes and germanes, and none is of Mo, W, Ru, Rh or Ir, nor of an exchange between centres, a silylation, an addition to an oxo or a transfer of O.", "In 47 random cases with a rate, most of them small, a separate search from other random starts gave one over ten times higher in 1 (2%), by 300,000 times, and over ten times lower in 2.", "DFT refines only the potential's lowest saddle for a stage, unless that fails. "], "molecules": {"SiH2Cl2": {"spin": "singlet", "reacting_bonds": ["Si–Cl 2.04 Å, order 1.18"], "charges_e": ["Si +0.35"], "dipole_D": 1.23, "symmetry_number": 2}, "H2": {"spin": "singlet", "reacting_bonds": ["H–H 0.76 Å, order 1.00"], "dipole_D": 0.0, "symmetry_number": 2}, "SiH3Cl": {"spin": "singlet", "reacting_bonds": ["Si–H 1.48 Å, order 0.95"], "charges_e": ["Si +0.34"], "dipole_D": 1.34, "symmetry_number": 3}, "HCl": {"spin": "singlet", "reacting_bonds": ["H–Cl 1.28 Å, order 0.99"], "dipole_D": 1.26, "symmetry_number": 1}}, "reaction_enthalpy_at_298_K_kJ_mol": {"ωB97M-V": 82.2, "PW6B95-D3(BJ)": 83.7, "PBE0-D3(BJ)": 80.9, "r²SCAN-D4": 87.7, "CCSD(T)": 80.0, "range": "7.7 kJ/mol, 9% of their mean size", "signs": "agree"}, "of_which_zero_point_kJ_mol": 6.6, "reaction_entropy_at_298_K_J_mol_K": 20.2, "ωB97M-V_reaction_free_energy_at_1_bar_kJ_mol": {"100 °C": 74.8, "200 °C": 73.1, "300 °C": 71.7, "400 °C": 70.4}, "paths": [{"whole_spin": "singlet", "tries": 192, "path": "The lowest found. A lower one may exist.", "stages": [{"saddle_between": "the reactants' complex and the products' complex, by descents in DFT", "imaginary_mode_cm-1": "819i", "enthalpy_over_the_free_reactants_at_298_K_kJ_mol": {"ωB97M-V": 218.5, "PW6B95-D3(BJ)": 211.1, "PBE0-D3(BJ)": 198.7, "r²SCAN-D4": 202.0, "CCSD(T)": 226.1, "range": "27.4 kJ/mol, 13% of their mean size", "signs": "agree"}, "of_which_zero_point_kJ_mol": 10.9, "entropy_at_298_K_J_mol_K": -111.6, "parting": ["Si–Cl 2.44 Å, order 0.62", "H–H 0.91 Å, order 0.46"], "forming": ["Si–H 1.68 Å, order 0.43", "H–Cl 1.72 Å, order 0.28"], "other_bonds_between_the_two": ["Si–H 1.78 Å, order 0.22"], "charge_on_the_first_reactants_atoms_e": -0.12, "structure_Å": "Cl 0.00 0.00 0.00; Si -0.44 -2.14 -1.08; H 0.77 -1.91 -1.87; H -0.52 -2.72 0.26; Cl -1.43 -3.58 -2.22; H -1.75 -1.17 -1.50; H -1.28 -0.58 -0.99"}]}], "rates": {"°C": [100, 200, 300, 400], "log10_rate_constant_cm3_per_molecule_and_s": {"ωB97M-V": [-42.6, -36.1, -31.8, -28.8], "PW6B95-D3(BJ)": [-41.6, -35.3, -31.2, -28.2], "PBE0-D3(BJ)": [-39.9, -33.9, -30.0, -27.3], "r²SCAN-D4": [-40.3, -34.3, -30.3, -27.5], "CCSD(T)": [-43.7, -36.9, -32.5, -29.4], "range": [3.8, 3.0, 2.5, 2.1]}, "ωB97M-V_log10_chance_per_collision": [-33.8, -27.4, -23.1, -20.1], "ωB97M-V_limited_at_300_°C_by": "a saddle", "ωB97M-V_tunnelling_factor_at_the_highest_saddle": [1.6, 1.3, 1.2, 1.1]}, "run_times": ["search over shapes, conformers and spins, with the learned potential OrbMol-v2, 4 runs (2 to 5 atoms): 10 to 13 s each on 4 vCPUs (AMD EPYC, Intel Xeon).", "ωB97X-D3(BJ) relaxations and vibrations, and single points in four functionals, in PySCF, 4 runs (2 to 5 atoms): 8 to 66 s each on 4 vCPUs (AMD EPYC).", "search for a reaction's path, with the learned potential OrbMol-v2, 2 runs (7 atoms): 159 to 182 s each on 16 vCPUs (AMD EPYC).", "ωB97X-D3(BJ) saddle search and vibrations, and single points in four functionals, in PySCF (7 atoms): 452 s on 4 vCPUs (AMD EPYC).", "CCSD(T) in a triple-zeta basis, and MP2 in that and a quadruple-zeta one, in PySCF, 5 runs (2 to 7 atoms): 4 to 139 s each on 4 vCPUs (AMD EPYC)."]}